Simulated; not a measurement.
{"material": "Pm-3m TlCl(100) on I4mm BaSrTi₂O₆(110) [perovskite (100)]", "family": "junctions of semiconductors and insulators", "design": {"substrate": "BaSrTi2O6", "film": "TlCl", "fit": 1}, "method": "One abrupt interface between two stoichiometric slabs in vacuum, at 0 K, with the film strained to the substrate. Indices are on the axes of each space group's standard setting. Each crystal was relaxed beforehand in r²SCAN+rVV10 in VASP. The learned potential PET-MAD ranked its faces and endings, and with D3 chose the arrangement, and but for magnetic metals and some other magnets set the film's thinning and inner displacements and each slab's far face, which DFT holds as they are. r²SCAN+rVV10 in our DFT code (PAW, 480 eV, dipole correction) relaxed up to 6 Å on each side of the interface, and the same atoms of each slab alone, for up to three pairs of endings. The values are those of the pair with the highest work of separation less the cost of its two cuts, which is the potential's less what the bare slabs gain in DFT. Band edges are those of the unstrained bulk crystals in HSE06, plus any spin–orbit shift, lined up by the atoms' potentials in each slab's middle, and followed to the interface along any field there. The spin–orbit shifts of TlCl are HSE06's own, on that build. They're how far the whole zone's edges move, against the mean potential, when the coupling is turned on. The spin–orbit shifts of BaSrTi₂O₆ are from r²SCAN in VASP.", "check_against_measurements": {"summary": "The valence offsets were compared with published measurements on 103 pairs, whatever face was measured, and the conduction offsets on 40, many of them derived from measured gaps. They were 0.91 and 0.93 eV off (root mean square). Half of the valence offsets were within 0.38 eV, but 19 missed by over 1 eV, and the worst by 3.9 eV. Sorted afterwards, those with a face that is said to be made neutral by a partly filled plane, or with a warning of a field, did no better than predicting no change, and those with a gap of over 6 eV were about 1.2 eV off. The work and the dipole are unchecked. About a fifth of the library was added after this comparison: most of its magnets, ordered alloys and semimetals, every crystal of over 24 atoms, and those with Pr, Nd or a noble gas.", "properties": {"valence offset": {"bar": "missed, with a mean error in a change of 0.92 eV, against a bar of 0.35 and 1.76 for predicting no change", "least_change_taken_as_resolved": "0.95 eV"}, "conduction offset": {"bar": "missed, with a mean error in a change of 0.70 eV, against a bar of 0.35 and 1.42 for predicting no change", "least_change_taken_as_resolved": "0.95 eV"}}}, "known_limit": "Our DFT code often warns that a k-mesh, which is shifted off Γ, lacks the crystal's symmetry. For 107 bulk crystals with that warning, the HSE06 gaps were within 0.1 eV of VASP's. Its effect on the slabs is untested.", "warnings": ["BaSrTi₂O₆ is a small ordered cell, which stands for a crystal whose mixed atoms are usually disordered. Its gap and band edges may differ from a random one's by a few tenths of an eV.", "Nothing tests how far the two crystals would react in time, or whether this interface could be grown. Other faces, endings or oxygen contents can give very different values."], "caution": "Some of these results are doubtful; see the notes after them.", "substrate": {"formula": "BaSrTi2O6", "space_group": "I4mm", "lattice_lengths_A": [5.577, 5.577, 7.928], "face": "(110)", "cells_in_the_ending": 1, "outer_planes_before_relaxing": "Ti₂O₄, BaSrO₂ at 2.0 Å", "on_the_relaxed_bare_face": "each element's outermost atom lies at a depth of 0.0 Å for O, 0.1 Å for Ti, 1.8 Å for Sr and 1.9 Å for Ba", "hse06_gap_eV": 3.31, "r2scan_rvv10_gap_without_spin_orbit_coupling_eV": 2.23, "spin_orbit_coupling_included": true, "bare_ionisation_energy_eV": 7.32, "bare_electron_affinity_eV": 4.01}, "film": {"formula": "TlCl", "space_group": "Pm-3m", "lattice_lengths_A": [3.796, 3.796, 3.796], "face": "(100)", "cells_in_the_ending": 2, "outer_planes_before_relaxing": "Tl, Cl₂ at 1.9 Å", "on_the_relaxed_bare_face": "each element's outermost atom lies at a depth of 0.0 Å for Tl and 1.3 Å for Cl", "note": "The lattice lengths are the unstrained crystal's, and the bare levels the strained film's.", "hse06_gap_eV": 2.22, "r2scan_rvv10_gap_without_spin_orbit_coupling_eV": 2.37, "spin_orbit_coupling_included": true, "bare_ionisation_energy_eV": 5.24, "bare_electron_affinity_eV": 3.02}, "fit": "2 cells of TlCl(100) on 1 of BaSrTi₂O₆(110), with [01-1] along [1-11], in 31.3 Å² and 70 atoms; the film is strained by +4.4% and +3.9% in the plane and −2.7% along its normal", "values": {"valence_offset_eV": 1.11, "conduction_offset_eV": 0.02, "work_of_separation_J_per_m2": 0.67, "shortest_distance_across_A": 2.67, "interface_dipole_eV": -0.97, "alignment": "between types I and II, as the two conduction edges are nearly level"}, "standard_errors": {}, "definitions": {"valence_offset_eV": "The film's valence edge less the substrate's.", "conduction_offset_eV": "The film's conduction edge less the substrate's.", "work_of_separation_J_per_m2": "The energy to part the interface into two relaxed slabs, with the film still strained.", "shortest_distance_across_A": "The shortest distance between an atom of the substrate and one of the film.", "interface_dipole_eV": "How far joining raises the film's levels against the substrate's, from where a common vacuum level puts them."}, "search": ["the learned potential PET-MAD, with D3's dispersion, relaxed 32 placings of 2 pairs of endings, and has a work of separation of 0.70 J/m² for this one", "BaSrTi₂O₆ ends, before relaxing and in one cell of its face, in Ti₂O₄, BaSrO₂ at 2.0 Å", "TlCl(100) is made neutral by a partly filled outer plane, and ends, before relaxing and in 2 cells of its face, in Tl, Cl₂ at 1.9 Å", "BaSrTi₂O₆'s indices are on its ordered cell's axes, and its (110) is the (100) face of its parent perovskite"], "other_endings": ["in the same DFT with BaSrTi₂O₆ ending in BaSrO₂, Ti₂O₄ at 2.0 Å, which ranks 0.21 J/m² behind: valence offset −0.25 eV, conduction offset −1.33 eV, dipole +0.82 eV and work of separation 0.47 J/m², with a bare ionisation energy of 4.17 eV for BaSrTi₂O₆ and Tl–O nearest across (its joined cell's furthest atom, of Tl, moved 0.70 Å)"], "bonding": "shortest distance across 2.67 Å (Tl–O, the film's atom first); contacts within 1.17 times their covalent radii and 0.7 Å of both atoms' shortest: Cl–Ti 6.4 per nm² at 2.76–2.77 Å, Tl–Ti 3.2 per nm² at 3.34 Å", "structure": {"cell_A": [[5.592, 0.0, 0.0], [-0.029, 5.591, 0.0], [0.0, 0.0, 50.4]], "symbols": "Ba Sr O O O Ti Ti O O O Ba Sr O O O Ti Ti O O O Ba Sr O O O Ti Ti O O O Ba Sr O O O Ti Ti O O O Ba Sr O O O Ti Ti O O O Tl Cl Cl Tl Tl Cl Cl Tl Tl Cl Cl Tl Tl Cl Cl Tl Tl Cl Cl Tl", "substrate_atoms": 50, "positions_from_the_learned_potential_A": [[2.77, 2.82, 6.82], [0.0, 0.01, 7.1], [2.72, 0.03, 6.83], [5.54, 2.87, 6.83], [1.34, 4.23, 8.77], [2.79, 0.01, 8.72], [-0.01, 2.8, 8.72], [4.12, 4.24, 8.75], [1.35, 1.45, 8.75], [4.15, 1.43, 8.73], [5.57, 0.02, 10.78], [2.78, 2.81, 10.78], [5.51, 2.84, 10.75], [2.75, 0.06, 10.75], [4.13, 1.45, 12.7], [-0.01, 2.79, 12.71], [2.77, 5.59, 12.71], [1.33, 1.46, 12.71], [4.11, 4.25, 12.71], [1.32, 4.25, 12.71], [2.76, 2.82, 14.68], [5.58, 0.01, 14.68], [2.74, 0.05, 14.68], [5.53, 2.85, 14.68], [1.32, 4.25, 16.65], [2.77, 5.59, 16.65], [-0.01, 2.79, 16.65], [4.11, 4.25, 16.65], [1.33, 1.46, 16.65], [4.13, 1.45, 16.66], [5.57, 0.02, 18.63], [2.77, 2.8, 18.63], [5.52, 2.84, 18.63], [2.75, 0.06, 18.63], [4.11, 1.44, 20.59], [0.03, 2.82, 20.57], [2.84, 0.02, 20.58], [1.31, 1.46, 20.59], [4.09, 4.25, 20.59], [1.3, 4.23, 20.6], [2.78, 2.83, 22.6], [0.02, 0.03, 22.61], [2.71, 0.04, 22.56], [5.52, 2.84, 22.56], [1.25, 4.24, 24.49], [2.88, 0.03, 24.45], [0.05, 2.82, 24.45], [4.09, 4.28, 24.48], [1.26, 1.44, 24.49], [4.11, 1.4, 24.48], [2.63, 2.81, 43.58], [2.65, 0.02, 42.22], [5.42, 2.82, 42.22], [2.59, 2.8, 40.02], [5.43, 0.02, 40.64], [2.65, 0.02, 38.43], [5.43, 2.82, 38.43], [2.63, 2.82, 36.58], [5.44, 0.02, 36.58], [2.65, 0.02, 34.74], [5.43, 2.82, 34.74], [2.63, 2.82, 32.89], [5.44, 0.02, 32.89], [2.62, 0.03, 30.98], [5.41, 2.83, 30.98], [2.62, 2.84, 28.72], [5.39, 0.05, 29.5], [2.76, 0.05, 27.18], [5.43, 2.84, 27.17], [5.58, 0.04, 26.36]], "relaxed_positions_A": [[2.77, 2.82, 6.82], [0.0, 0.01, 7.1], [2.72, 0.03, 6.83], [5.54, 2.87, 6.83], [1.34, 4.23, 8.77], [2.79, 0.01, 8.72], [-0.01, 2.8, 8.72], [4.12, 4.24, 8.75], [1.35, 1.45, 8.75], [4.15, 1.43, 8.73], [5.57, 0.02, 10.78], [2.78, 2.81, 10.78], [5.51, 2.84, 10.75], [2.75, 0.06, 10.75], [4.13, 1.45, 12.7], [-0.01, 2.79, 12.71], [2.77, 5.59, 12.71], [1.33, 1.46, 12.71], [4.11, 4.25, 12.71], [1.32, 4.25, 12.71], [2.76, 2.82, 14.68], [5.58, 0.01, 14.68], [2.74, 0.05, 14.68], [5.53, 2.85, 14.68], [1.32, 4.25, 16.65], [2.77, 5.59, 16.65], [-0.01, 2.79, 16.65], [4.11, 4.25, 16.65], [1.33, 1.46, 16.65], [4.13, 1.45, 16.66], [5.57, 0.02, 18.63], [2.77, 2.8, 18.63], [5.52, 2.84, 18.63], [2.75, 0.06, 18.63], [4.11, 1.44, 20.59], [0.03, 2.82, 20.58], [2.84, 0.02, 20.58], [1.31, 1.46, 20.59], [4.09, 4.25, 20.59], [1.3, 4.23, 20.59], [2.77, 2.83, 22.61], [0.03, 0.03, 22.61], [2.71, 0.04, 22.56], [5.52, 2.84, 22.56], [1.25, 4.24, 24.49], [2.88, 0.03, 24.46], [0.06, 2.83, 24.46], [4.09, 4.28, 24.48], [1.26, 1.44, 24.48], [4.11, 1.4, 24.48], [2.62, 2.82, 43.57], [2.64, 0.03, 42.21], [5.41, 2.83, 42.2], [2.58, 2.81, 40.0], [5.42, 0.03, 40.62], [2.64, 0.03, 38.41], [5.42, 2.82, 38.41], [2.62, 2.82, 36.57], [5.43, 0.03, 36.57], [2.64, 0.03, 34.72], [5.42, 2.82, 34.72], [2.62, 2.82, 32.87], [5.43, 0.03, 32.87], [2.62, 0.03, 31.02], [5.4, 2.83, 31.02], [2.62, 2.84, 28.73], [5.38, 0.04, 29.52], [2.78, 0.04, 27.22], [5.43, 2.83, 27.21], [5.61, 0.04, 26.39]], "largest_force_eV_per_A": 0.065}, "notes_on_the_results": {"warnings": ["TlCl's bare levels, and so the dipole, are those of its partly filled plane, and may be far from a real surface's. So may the line-up, where the crystals hardly bond.", "In the joined cell, through much of the slab of TlCl, some distances between neighbours have changed by about 0.3 Å beyond any strain, so it may no longer have the structure that is named.", "The comparison with measurements had no search of the whole zone, and took every spin–orbit shift from r²SCAN, so it doesn't test how the edges of TlCl are found here."]}, "run_times": ["structure search with the learned potential PET-MAD and D3 (70 atoms): 235 s on 16 vCPUs (Intel Xeon).", "r²SCAN+rVV10 potentials and edges of a bulk crystal in our DFT code, 2 runs (2 to 10 atoms): 4 to 10 s each on 16 vCPUs (AMD EPYC).", "HSE06 band edges of a bulk crystal in our DFT code, 2 runs (2 to 10 atoms): 4 to 11 s each on 16 vCPUs (AMD EPYC).", "r²SCAN+rVV10 relaxation of a slab in our DFT code, 5 runs (20 to 70 atoms): 36 to 410 s each on 16 vCPUs (Intel Xeon).", "r²SCAN+rVV10 single point of a slab in our DFT code, 5 runs (20 to 70 atoms): 14 to 97 s each on 16 vCPUs (Intel Xeon).", "HSE06 band edges of BaSrTi₂O₆, at listed points and over the zone, in our DFT code (10 atoms): 16 s on 16 vCPUs (AMD EPYC).", "HSE06 band edges of TlCl, at listed points and over the zone, in our DFT code (2 atoms): 6 s on 16 vCPUs (AMD EPYC).", "HSE06 band edges of TlCl over the zone, without and with spin–orbit coupling, each started from r²SCAN, in our DFT code (2 atoms): 19 s on 16 vCPUs (Intel Xeon)."]}